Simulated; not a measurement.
{"property": "nucleation of a metal on a surface: a small cluster, flat against heaped", "metal": "Mo", "atoms": 2, "substrate": "bare tetragonal W₂N(001), of the β-Mo₂N type", "series": ["Mo clusters on bare tetragonal W₂N(001), of the β-Mo₂N type, by the number of atoms", "Clusters of 2 atoms on bare tetragonal W₂N(001), of the β-Mo₂N type, by the metal", "Clusters of 2 Mo atoms, by the substrate"], "slab": "The slab was cut from the bulk crystal, with 4 atomic layers. The lowest 2 are held at the bulk's places. Its cell has 96 atoms. This ordered crystal is a model of the cubic phase, whose N atoms are disordered. So a structure in which the slab's atoms have moved far can count some of that gain as binding.", "method": "Plane-wave PAW DFT, with a dipole correction, a 3×3 k-mesh and 0.15 eV of Gaussian smearing, from which the energies are extrapolated to none. PBEsol (cutoff 510 eV) chose the structures. r²SCAN+rVV10 (510 eV) and RPBE (510 eV) relaxed those again wherever they give a value, with no wider search. All are on r²SCAN+rVV10's lattice. In the DFT code each final energy had a search for lower electronic states with collinear spins, which doesn't try every magnetic order. There is no spin–orbit, zero-point or thermal term, and no vibrations were calculated. The free atom is in each method's lowest state, which needn't be the real atom's.", "search": "The learned potentials PET-MAD-S v1.6.0 and PET-OMat-S v1.0.0 (with D3) and a third one relaxed 350 random, grown and altered starts, and any that split or came within 4.3 Å of its periodic image was dropped. PBEsol at 450 eV on a 2×2 k-mesh shifted off Γ began to relax 11 of their low structures, and went on with 5, of which 3 had the full settings. A potential also chose some of the relaxations' steps, but every structure here ends on DFT's own forces (at most 0.06 eV/Å, or 0.08 in the other relaxed methods).", "definitions": "A cluster is heaped if an atom sits on top of others, or stands over 1.2 Å above one and clearly further from the slab, so an upright one counts. Any other is called flat, and can be tilted, puckered or even three-dimensional. Either may be a saddle. One under which a bond of the slab has parted counts apart, as reacted. Reactions, alloying and defects weren't searched for. But for their difference, the energies are of the lower of flat and heaped, and a positive binding is a gain.", "known_errors": "This method missed our own marks against measurements. In r²SCAN+rVV10, dimers' binding on metals had a median error of 47% (0.09 eV; always guessing the measured median gives 34%), too strong in 6 of 14, with the right sign in 10 of 11 changes over 0.1 eV. Lone atoms' binding, nearly all on metals, had a median error of 26% (0.53 eV; always guessing the measured median gives 15%), too strong in 21 of 26, with the right sign in 48 of 62 changes over 0.1 eV. Whether the flat cluster of six is the lower gave the observed wetting in 50 of 59 pairs, and wrongly said 'wets' in 9 and 'does not wet' in 0, while guessing that metals alone are wetted gets 50. No nitride, silica or passivated face was among these. A search of twice the effort from another seed, on 25 random pairs of this sort, ended over 0.1 eV lower for 8 of 129 structures and as much higher for 1 (by at most 1.2 eV, or 11% of that one's binding against free atoms). It found 6 forms that the first hadn't, and missed 3. With a denser mesh (and a metal one layer thicker) or a wider sheet, the binding per atom of 12 clusters of four against free atoms moved by at most 0.09 eV (2%). Heaped less flat moved by at most 0.11 eV (10% of its mean size), but for one case whose new search missed the lowest heap, by 2.0 eV.", "doubts": ["Some of these results are doubtful; see the notes after them."], "energies_eV": {"binding per atom, against lone adatoms": {"PBEsol": 0.2, "r²SCAN+rVV10": 0.23, "RPBE": 0.22}, "binding of the last atom, against a lone adatom": {"PBEsol": 0.4, "r²SCAN+rVV10": 0.45, "RPBE": 0.45}, "energy per atom over the bulk metal": {"PBEsol": 1.67, "r²SCAN+rVV10": 1.59, "RPBE": 1.61}, "binding per atom, against free atoms": {"PBEsol": 5.45, "r²SCAN+rVV10": 4.4, "RPBE": 4.05}}, "agreement_on_the_sign": {"binding per atom, against lone adatoms": "all 3 methods agree"}, "forms_not_found": {"heaped": "The potentials' search gave no heaped structure, so DFT tried none."}, "reacted_over_the_lowest_intact_in_PBEsol_eV": -2.33, "structures_in_PBEsol": {"surface_cell_ang": [[12.1, 0.0], [0.0, 12.1]], "flat": {"shape": "a line", "raised_atoms": 0, "distances_between_neighbours_ang": [2.28], "each_atom's_nearest_in_the_slab_ang": ["W 2.63, W 2.68, W 2.78, W 2.89", "N 2.09"], "heights_over_the_clean_slab's_highest_atom_but_H_ang": [1.51, 1.63], "largest_move_of_a_slab_atom_but_H_ang": 0.26, "bader_charge_e": 0.15, "atoms'_Hirshfeld_moments_muB": [0.3, 0.1], "moment_of_the_cell_muB": 0.5, "work_function_eV": 3.85, "binding_within_the_cluster_lifted_off_and_frozen_eV": 3.5, "binding_of_that_frozen_cluster_to_the_slab_eV": 7.4, "distance_to_its_periodic_image_ang": 9.8, "atoms_from_its_middle_ang": ["Mo 1.14 0.04 -0.06", "Mo -1.14 -0.04 0.06"], "nearest_slab_atoms_ang": ["N -2.12 -0.03 -1.79", "W -0.49 -1.54 -1.85", "W -0.36 1.66 -1.75", "W 2.34 -1.55 -1.79", "W 2.54 1.45 -1.86", "N 4.09 -0.04 -1.66"]}, "reacted": {"shape": "a line", "distances_between_neighbours_ang": [3.35], "each_atom's_nearest_in_the_slab_ang": ["N 1.93", "N 1.93"], "heights_over_the_clean_slab's_highest_atom_but_H_ang": [1.28, 1.28], "slab_bonds_parted": {"N–W": 6}, "largest_move_of_a_slab_atom_but_H_ang": 1.75, "bader_charge_e": 0.61, "atoms'_Hirshfeld_moments_muB": [0.4, 0.4], "moment_of_the_cell_muB": 0.9, "work_function_eV": 3.95, "distance_to_its_periodic_image_ang": 9.6, "atoms_from_its_middle_ang": ["Mo -0.98 1.36 0.00", "Mo 0.98 -1.36 0.00"], "nearest_slab_atoms_ang": ["N -2.89 1.53 -0.21", "N 2.89 -1.53 -0.21", "W 0.00 0.00 -1.76", "W 0.12 3.09 -1.51", "W -0.12 -3.09 -1.51", "W 3.07 -0.01 -1.49", "W -3.07 0.01 -1.49", "W -3.05 2.94 -1.57", "W 3.05 -2.94 -1.57"]}}, "lone_adatom": {"binding_against_the_free_atom_eV": {"PBEsol": 5.24, "r²SCAN+rVV10": 4.17, "RPBE": 3.82}, "in_PBEsol": {"each_atom's_nearest_in_the_slab_ang": ["W 2.53, W 2.53, W 2.61, W 2.61"], "heights_over_the_clean_slab's_highest_atom_but_H_ang": [1.26], "largest_move_of_a_slab_atom_but_H_ang": 0.11, "bader_charge_e": -0.08, "atoms'_Hirshfeld_moments_muB": [0.0], "moment_of_the_cell_muB": 0.0, "work_function_eV": 3.77}}, "free_atom's_unpaired_electrons": {"PBEsol": 6.0, "r²SCAN+rVV10": 6.0, "RPBE": 6.0}, "bulk_metal_cohesive_energy_eV": {"PBEsol": 7.12, "r²SCAN+rVV10": 5.99, "RPBE": 5.65}, "clean_slab_in_PBEsol": {"work_function_eV": 4.0}, "notes_on_the_results": {"doubts": ["With 1 and 2 Mo a reacted structure lies lower in PBEsol, so the intact ones that the energies use are only metastable.", "The clean slab is magnetic in r²SCAN+rVV10, which may be an artefact, and the energies there include whatever of that magnetism the metal quenches."]}, "run_times": ["relaxations with a learned potential, and not DFT, 5 runs (97 to 98 atoms): 1 to 7 s each on one shared H100.", "search for a cluster's structures on the learned potential PET-MAD-S v1.6.0, 2 runs (97 to 98 atoms): 489 to 727 s each on 8 vCPUs (AMD EPYC, Intel Xeon).", "search for a cluster's structures on the learned potential PET-OMat-S v1.0.0, 2 runs (97 to 98 atoms): 285 to 783 s each on 8 vCPUs (AMD EPYC).", "PBEsol points of a first look at a cluster, in the DFT code, 9 runs (97 to 98 atoms): 123 to 259 s each on 16 vCPUs (AMD EPYC, Intel Xeon).", "PBEsol points of a first look at a cluster (first steps chosen on PET-MAD-S v1.6.0, corrected to them), in the DFT code, 6 runs (97 to 98 atoms): 167 to 789 s each on 16 vCPUs (AMD EPYC, Intel Xeon).", "PBEsol points of a first look at a cluster (first steps chosen on PET-OMat-S v1.0.0, corrected to them), in the DFT code, 6 runs (97 to 98 atoms): 172 to 377 s each on 16 vCPUs (AMD EPYC, Intel Xeon).", "PBEsol points that relax a cluster (first steps chosen on PET-MAD-S v1.6.0, corrected to them), in the DFT code, 2 runs (98 atoms): 145 to 173 s each on 8 vCPUs (AMD EPYC).", "PBEsol points that relax a cluster, in the DFT code, 2 runs (98 atoms): 333 to 980 s each on 16 vCPUs (AMD EPYC, Intel Xeon).", "PBEsol points that relax a cluster (first steps chosen on PET-OMat-S v1.0.0, corrected to them), in the DFT code (98 atoms): 106 s on 16 vCPUs (AMD EPYC).", "PBEsol points that relax a cluster, with the search for lower states, in the DFT code (98 atoms): 537 s on 32 vCPUs (AMD EPYC).", "PBEsol points that relax a cluster, with the search for lower states (first steps chosen on PET-MAD-S v1.6.0, corrected to them), in the DFT code (98 atoms): 859 s on 32 vCPUs (AMD EPYC).", "PBEsol points that relax a cluster, with the search for lower states (first steps chosen on PET-OMat-S v1.0.0, corrected to them), in the DFT code, 3 runs (97 to 98 atoms): 335 to 591 s each on 32 vCPUs (AMD EPYC, Intel Xeon).", "r²SCAN+rVV10 points that relax a cluster, with the search for lower states, in the DFT code (98 atoms): 2,485 s on 32 vCPUs (AMD EPYC).", "RPBE points that relax a cluster, with the search for lower states, in the DFT code (98 atoms): 1,047 s on 32 vCPUs (Intel Xeon).", "PBEsol single points of a cluster lifted off its slab, with the search for lower states, in the DFT code (2 atoms): 33 s on 8 vCPUs (Intel Xeon).", "r²SCAN+rVV10 relaxation of a clean slab (96 atoms): 3,989 s on 16 vCPUs (AMD EPYC).", "PBEsol relaxation of a clean slab, 2 runs (96 atoms): 215 to 788 s each on 16 vCPUs (AMD EPYC).", "test of whether clusters break a slab's bonds, on the learned potential PET-MAD-S v1.6.0 (100 atoms): 312 s on 4 vCPUs (AMD EPYC).", "test of whether clusters break a slab's bonds, on the learned potential PET-OMat-S v1.0.0 (100 atoms): 171 s on 4 vCPUs (AMD EPYC).", "drawing of a cluster's random starts, 14 runs (97 to 102 atoms): 2 to 3 s each on 4 vCPUs (AMD EPYC, Intel Xeon).", "PBEsol points that relax a cluster (first steps chosen on PET-OMat-S v1.0.0, corrected to them), in the DFT code (97 atoms): 136 s on 8 vCPUs (AMD EPYC).", "PBEsol points that relax a cluster, in the DFT code (97 atoms): 121 s on 8 vCPUs (AMD EPYC).", "r²SCAN+rVV10 points that relax a cluster, with the search for lower states (first steps chosen on PET-OMat-S v1.0.0, corrected to them), in the DFT code (97 atoms): 4,527 s on 32 vCPUs (Intel Xeon).", "RPBE relaxation of a clean slab, 2 runs (96 atoms): 201 to 962 s each on 16 vCPUs (AMD EPYC).", "RPBE points that relax a cluster, with the search for lower states (first steps chosen on PET-OMat-S v1.0.0, corrected to them), in the DFT code (97 atoms): 1,409 s on 32 vCPUs (AMD EPYC).", "PBEsol single point of a clean slab, with the search for lower states, in the DFT code (96 atoms): 452 s on 16 vCPUs (AMD EPYC).", "PBEsol states of a free atom in the DFT code (1 atoms): 13 s on 8 vCPUs (AMD EPYC).", "PBEsol relaxation of a bulk metal in the DFT code (1 atoms): 8 s on 8 vCPUs (AMD EPYC).", "single point of the clean slab, with no result as it ran out of memory: 1,421 s on 16 vCPUs (AMD EPYC).", "r²SCAN+rVV10 single point of a clean slab, with the search for lower states, in the DFT code (96 atoms): 1,662 s on 32 vCPUs (AMD EPYC).", "r²SCAN+rVV10 states of a free atom in the DFT code (1 atoms): 32 s on 8 vCPUs (AMD EPYC).", "r²SCAN+rVV10 relaxation of a bulk metal in the DFT code (1 atoms): 11 s on 8 vCPUs (AMD EPYC).", "RPBE single point of a clean slab, with the search for lower states, in the DFT code (96 atoms): 807 s on 16 vCPUs (AMD EPYC).", "RPBE states of a free atom in the DFT code (1 atoms): 12 s on 8 vCPUs (AMD EPYC).", "RPBE relaxation of a bulk metal in the DFT code (1 atoms): 7 s on 8 vCPUs (AMD EPYC)."]}